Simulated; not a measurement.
{"property": "cleavage with guests", "host": "CoSi2", "host_structure": "fluorite-type", "plane": "(1 1 1)", "guest": "Fe on Co sites", "coverage": "2.05 per nm², which is 1 in 4 of the plane's own cells", "series": ["The cleavage of fluorite-type CoSi2 on (1 1 1), with guests on Co sites, 1 in 4 cells", "The cleavage of fluorite-type CoSi2 on (1 1 1), with Fe on Co sites"], "definition": "The guests lie in an ordered sheet at the cut. The work of separation is the energy to part the crystal at a cut, per unit area, and so is the sum of the two new faces' energies. The rigid one moves the two sides apart with no atom relaxed, and the traction is its slope with the opening. The relaxed work's change for each guest is the guest's energy on the new face less that in the crystal, which is the segregation energy in Rice and Wang's theory of embrittlement. A negative one weakens the crystal. The number of guests is fixed, as in a fast fracture, and every cell is neutral. The relaxed work takes them from their lowest form in the crystal to their lowest on a face, and the rigid one parts the crystal as it has relaxed around them. The rigid values are those of one cut. The cut one layer further along, or one that leaves the guests on the other half, can be weaker. Other defects of the same atoms in the crystal, such as an interstitial guest beside a vacancy, weren't searched, and may be lower. The z axis is the plane's normal, so a slab's upper face is (1 1 1).", "method": "r²SCAN in VASP 6.6.1 (a patched build), on 48 sites that are 12.3 Å thick, in a cell of 7.51 × 7.51 Å at 60°, with about 12.5 Å of vacuum once they're apart. The learned potential PET-MAD ranked the plane's cuts, of which r²SCAN's lowest was taken, and searched the clean faces for a reconstruction in this cell. It then relaxed the guest from the faces' outermost Co sites, and from each sort of Co site in the crystal, in 22 relaxations. r²SCAN relaxed the lowest forms, and every value and structure here is DFT's. In the crystal the plane's lattice and the cell's lean were held, and its height relaxed on the coarser mesh, so the traction at no opening isn't quite zero. The guest started from 9 and 3 μB, which VASP spreads over all its valence electrons, so that its d shell gets under half. In the guest's relaxations, the host's own atoms were given moments only on a face whose clean form has some. Proposed forms in which a layer peels off were left out, since in a metastable crystal they begin another phase. So were clean faces on which the search's heat or hard shakes had put an atom on another element's site, or sunk one metal below another, which takes diffusion. The slab's middle, with 16 of its atoms, was held as in the crystal. The rest was relaxed on 12 k-points, and the energy is on 36 k-points, with Methfessel–Paxton smearing of 0.2 eV and, where its faces differ, a dipole correction. A relaxation had that only if the slab has a gap and its two vacuum levels differ by over 1 eV. The closed cell has the same points in the plane, and its cut was opened by lengthening its third vector, with fewer points along that as it opens, which can move the curve's tail by up to 3% of the work. All values are from plane waves to 600 eV and the PAW datasets Co_sv_GW, Si and Fe_sv_GW. Stresses were corrected for the basis's Pulay stress. Moments, parallel on each face, were tried on any d elements among the atoms that lose bonds. A magnetic state is given if it's over 4 meV lower, so where moments are just setting in, a traction can be too high by a few per cent of the peak. PBEsol, RPBE and r²SCAN+rVV10 repeated the key energies, and the traction at r²SCAN's peak, as single points on its structures, strained to their own lattices, but for r²SCAN+rVV10, which is on r²SCAN's. The other functionals had the starting moments of r²SCAN's magnetic states, and tried no others. Bader's charges are from critic2. Neighbours are listed out to 2.81 Å, or to 1.22 times the nearest one's distance if that is more, and gaps are those on the k-mesh. There is no spin–orbit coupling, zero-point motion or temperature.", "known_errors": "Values of this sort haven't been checked against measurements. In a few tests, a finer k-mesh, a thicker slab or single points in a second code, our DFT code, moved a guest's change in the relaxed work by about 0.01 eV, or under 1% of its cell's work. A harder search of 9 random cases moved none by over 0.01 eV. Those forms are included, but a face, or a guest on a site, may have a lower one too. The changes in the rigid work and the traction depend far more on the guest's form, and on how it lies to the cut: with N in AlN, two equally low forms give the first as 0.0 and −1.0 eV. ", "doubts": ["Some of these results are doubtful; see the notes after them."], "change_in_the_relaxed_work_eV_per_guest": {"r2SCAN": -0.13, "PBEsol": 0.01, "RPBE": 0.01, "r2SCAN+rVV10": -0.13}, "agreement_on_that_change": "A method is within 0.03 eV of zero, so the sign is unsure. The methods span 0.14 eV, or 200% of their mean size.", "change_in_the_relaxed_work_percent": {"r2SCAN": -1.3, "PBEsol": 0.1, "RPBE": 0.1, "r2SCAN+rVV10": -1.1}, "change_in_the_rigid_work_eV_per_guest": {"r2SCAN": -0.19, "PBEsol": -0.07, "RPBE": -0.06, "r2SCAN+rVV10": -0.19}, "change_in_the_peak_traction_percent": {"r2SCAN": -0.4, "PBEsol": -0.4, "RPBE": -0.4, "r2SCAN+rVV10": -0.8}, "agreement_on_the_traction's_change": "Every method is within 1.5 percentage points of zero.", "relaxed_work_of_separation_J_per_m2": {"with_guests": {"r2SCAN": 3.31, "PBEsol": 3.42, "RPBE": 2.63, "r2SCAN+rVV10": 3.8}, "clean": {"r2SCAN": 3.36, "PBEsol": 3.42, "RPBE": 2.63, "r2SCAN+rVV10": 3.84}}, "peak_traction_GPa": {"with_guests": {"r2SCAN": 30.6, "PBEsol": 29.0, "RPBE": 25.1, "r2SCAN+rVV10": 31.6}, "clean": {"r2SCAN": 30.7, "PBEsol": 29.2, "RPBE": 25.2, "r2SCAN+rVV10": 31.8}}, "cut": {"bonds_broken_in_the_cell": "8 Co–Si of 2.30 Å, 12 Si–Si of 2.66 Å", "outermost_atoms": "4 Si on both faces", "gap_between_its_atomic_planes_ang": 1.53}, "perfect_crystal_r2SCAN": {"space_group": "Fm-3m (225)", "conventional_cell_to_which_the_indices_refer": {"a_ang": 5.313}, "atoms": [{"element": "Si", "neighbours_ang": "4 Co at 2.300, 6 Si at 2.656", "bader_charge_e": 0.61}, {"element": "Co", "neighbours_ang": "8 Si at 2.300", "bader_charge_e": -1.22}]}, "guest_in_the_crystal_r2SCAN": {"distance_from_the_cut's_middle_ang": 1.53, "neighbours_ang": "8 Si at 2.300", "bader_charge_e": -0.99, "moment_muB": 0.25, "expansion_along_the_normal_ang": -0.02, "starts_on_the_coarser_mesh": [{"start": "one of the search's, from 9 μB on the guest", "ended": "as the one given"}, {"start": "one of the search's, from 3 μB on the guest", "energy_eV": 0.0}], "structure": {"cell_ang": [[7.513, 0.0, 0.0], [3.757, 6.507, 0.0], [-3.757, -2.169, 12.246]], "atoms_ang": ["Si 0.000 0.000 0.774", "Co 1.881 1.086 1.536", "Si -1.879 -1.085 2.288", "Si 1.878 1.084 3.838", "Co 3.757 2.169 4.592", "Si 0.000 0.000 5.351", "Si 3.757 2.169 6.895", "Co 5.632 3.252 7.649", "Si 1.876 1.083 8.411", "Si 5.636 3.254 9.954", "Si 3.757 2.169 11.476", "Si 1.876 3.255 0.774", "Co 3.757 4.334 1.536", "Si 0.000 2.169 2.288", "Si 3.757 4.339 3.838", "Co 5.635 5.422 4.592", "Si 1.878 3.254 5.347", "Si 5.635 5.423 6.896", "Co 7.513 6.510 7.649", "Si 3.757 4.341 8.411", "Si 7.513 6.506 9.954", "Co 9.392 7.591 10.715", "Si 5.636 5.422 11.477", "Si 3.757 -0.003 0.774", "Co 5.632 1.086 1.536", "Si 1.879 -1.085 2.288", "Si 5.636 1.084 3.838", "Co 7.513 2.169 4.592", "Si 3.757 -0.001 5.347", "Si 7.513 2.168 6.896", "Co 9.395 3.252 7.649", "Si 5.638 1.083 8.411", "Si 9.391 3.254 9.954", "Co 11.270 4.338 10.715", "Si 7.513 2.170 11.477", "Si 5.638 3.255 0.774", "Co 7.513 4.338 1.539", "Si 3.757 2.169 2.290", "Si 7.513 4.338 3.834", "Co 9.392 5.422 4.592", "Si 5.636 3.254 5.347", "Si 9.392 5.423 6.896", "Co 11.270 6.507 7.646", "Si 7.513 4.338 8.411", "Si 11.270 6.507 9.955", "Co 13.148 7.591 10.715", "Si 9.391 5.422 11.477", "Fe 7.513 4.338 10.715"]}}, "guest_on_a_face_r2SCAN": {"face": "upper", "height_over_the_host's_outermost_atom_ang": -0.59, "neighbours_ang": "3 Si at 2.294, 3 Si at 2.331, 1 Si at 2.358", "bader_charge_e": -0.66, "moment_muB": 1.6, "work_function_eV": {"upper_face": 5.16, "lower_face": 5.19}, "moment_muB_per_cell": 1.66, "starts_on_the_coarser_mesh": [{"start": "one of the search's, from 9 μB on the guest", "ended": "as the one given"}, {"start": "one of the search's, from 3 μB on the guest", "energy_eV": 0.0}], "structure": {"cell_ang": [[7.513, 0.0, 0.0], [3.757, 6.507, 0.0], [0.0, 0.0, 23.2]], "atoms_ang": ["Si 0.000 -0.001 6.381", "Co 1.879 1.084 7.030", "Si -1.878 -1.085 7.786", "Si 1.880 1.084 9.326", "Co 3.757 2.168 10.084", "Si 0.000 -0.001 10.851", "Si 3.757 2.168 12.385", "Co 5.635 3.253 13.151", "Si 1.881 1.085 13.896", "Si 5.628 3.249 15.442", "Si 3.757 2.168 16.839", "Si 1.879 3.253 6.383", "Co 3.757 4.337 7.030", "Si 0.000 2.168 7.786", "Si 3.757 4.336 9.326", "Co 5.635 5.422 10.084", "Si 1.879 3.253 10.851", "Si 5.635 5.422 12.385", "Co 7.514 6.506 13.151", "Si 3.757 4.335 13.896", "Si 7.514 6.515 15.442", "Co 9.391 7.591 16.190", "Si 5.595 5.445 16.869", "Si 3.757 0.000 6.383", "Co 5.636 1.084 7.030", "Si 1.879 -1.085 7.786", "Si 5.634 1.084 9.326", "Co 7.514 2.168 10.084", "Si 3.757 -0.001 10.851", "Si 7.514 2.168 12.385", "Co 9.392 3.253 13.151", "Si 5.634 1.085 13.896", "Si 9.399 3.249 15.442", "Co 11.270 4.336 16.190", "Si 7.514 2.121 16.869", "Si 5.635 3.253 6.383", "Co 7.514 4.337 7.032", "Si 3.757 2.168 7.787", "Si 7.514 4.337 9.327", "Co 9.392 5.422 10.084", "Si 5.635 3.253 10.851", "Si 9.392 5.422 12.385", "Co 11.270 6.506 13.151", "Si 7.514 4.337 13.916", "Si 11.270 6.506 15.446", "Co 13.150 7.591 16.190", "Si 9.433 5.445 16.869", "Fe 7.514 4.337 16.274"]}}, "clean_slab_r2SCAN": {"work_function_eV": 5.18, "largest_move_from_the_crystal's_sites_ang": 0.13}, "rigid_opening_with_guests_r2SCAN": {"columns": ["opening_ang", "energy_J_per_m2", "traction_GPa", "largest_moment_muB"], "rows": ["0 | 0.0 | 0.4 | 0.25", "0.25 | 0.411 | 27.2 | 0.7", "0.45 | 1.005 | 30.6 | 0.86", "0.65 | 1.585 | 27.4 | 0.88", "0.9 | 2.189 | 21.2 | 0.79", "1.4 | 2.923 | 8.62 | 0.71", "2.2 | 3.252 | 2.09 | 1.31", "apart | 3.421 | – | 1.49"]}, "rigid_opening_clean_r2SCAN": {"columns": ["opening_ang", "energy_J_per_m2", "traction_GPa"], "rows": ["0 | 0.0 | 0.26", "0.25 | 0.413 | 27.4", "0.45 | 1.008 | 30.7", "0.65 | 1.592 | 27.8", "0.9 | 2.206 | 21.7", "1.4 | 2.965 | 8.74", "2.2 | 3.303 | 2.13", "apart | 3.483 | –"]}, "notes_on_the_results": {"doubts": ["From either of two starts, a single point for PBEsol's value kept under half the moments of the state that it repeats, so it may be another magnetic state's.", "From either of two starts, a single point for RPBE's value kept under half the moments of the state that it repeats, so it may be another magnetic state's."]}, "run_times": ["r²SCAN relaxation of the crystal, in VASP (3 atoms): 308 s on 16 vCPUs (AMD EPYC).", "a search of cuts and their faces on the learned potential PET-MAD (12 atoms): 137 s on 16 vCPUs (AMD EPYC).", "r²SCAN relaxation of a slab, in VASP (12 atoms): 351 s on 16 vCPUs (AMD EPYC).", "r²SCAN trial of moments, in VASP (12 atoms): 298 s on 16 vCPUs (AMD EPYC).", "r²SCAN relaxation of a slab, from a shake, in VASP (12 atoms): 1,042 s on 16 vCPUs (AMD EPYC).", "a search of faces in a wider cell on the learned potential PET-MAD (48 atoms): 254 s on 16 vCPUs (Intel Xeon).", "r²SCAN relaxation of a slab, in VASP, 3 runs (48 atoms): 538 to 3,905 s each on 32 vCPUs (AMD EPYC, Intel Xeon).", "r²SCAN trial of moments, in VASP (48 atoms): 1,519 s on 32 vCPUs (AMD EPYC).", "r²SCAN relaxation of a slab, from a shake, in VASP (48 atoms): 2,928 s on 32 vCPUs (AMD EPYC).", "a search of a guest's sites on the learned potential PET-MAD (48 atoms): 100 s on 16 vCPUs (AMD EPYC).", "r²SCAN single point of the closed cell, in VASP, 4 runs (48 atoms): 535 to 3,066 s each on 32 vCPUs (AMD EPYC, Intel Xeon).", "r²SCAN single point of a slab, in VASP, 4 runs (48 atoms): 1,134 to 4,540 s each on 32 vCPUs (AMD EPYC).", "r²SCAN single point of a partly opened cut, in VASP, 12 runs (48 atoms): 600 to 4,136 s each on 32 vCPUs (AMD EPYC, Intel Xeon).", "PBEsol relaxation of the crystal, in VASP (3 atoms): 21 s on 16 vCPUs (AMD EPYC).", "PBEsol single point of the closed cell, in VASP, 3 runs (48 atoms): 426 to 1,133 s each on 32 vCPUs (AMD EPYC).", "PBEsol single point of a slab, in VASP, 6 runs (48 atoms): 687 to 3,209 s each on 32 vCPUs (AMD EPYC, Intel Xeon).", "PBEsol single point of a partly opened cut, in VASP, 3 runs (48 atoms): 433 to 1,563 s each on 32 vCPUs (AMD EPYC, Intel Xeon).", "RPBE relaxation of the crystal, in VASP (3 atoms): 29 s on 16 vCPUs (AMD EPYC).", "RPBE single point of the closed cell, in VASP, 3 runs (48 atoms): 679 to 1,621 s each on 32 vCPUs (AMD EPYC, Intel Xeon).", "RPBE single point of a slab, in VASP, 6 runs (48 atoms): 578 to 2,316 s each on 32 vCPUs (AMD EPYC, Intel Xeon).", "RPBE single point of a partly opened cut, in VASP, 3 runs (48 atoms): 501 to 2,045 s each on 32 vCPUs (AMD EPYC, Intel Xeon).", "r²SCAN+rVV10 single point of the closed cell, in VASP, 3 runs (48 atoms): 1,139 to 4,116 s each on 32 vCPUs (AMD EPYC).", "r²SCAN+rVV10 single point of a slab, in VASP, 4 runs (48 atoms): 1,374 to 3,328 s each on 32 vCPUs (AMD EPYC, Intel Xeon).", "r²SCAN+rVV10 single point of a partly opened cut, in VASP, 2 runs (48 atoms): 1,111 to 3,043 s each on 32 vCPUs (AMD EPYC).", "r²SCAN relaxation of the crystal with its guest, in VASP, 2 runs (48 atoms): 2,553 to 2,603 s each on 32 vCPUs (AMD EPYC, Intel Xeon)."]}